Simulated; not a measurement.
{"series": "Ordered monolayers: R = 1H,1H,2H,2H-perfluorohexyl; bare Cu(100); 3.16 molecules per nm²", "what_changes": "the head", "about": "These values are gathered from the members' own records, and the series may have further members that aren't given here. A pair of members is compared in the methods that have both. The methods disagree on it if two put it in opposite orders, each by more than any stated margin, and it's otherwise too close to tell if one is within that margin. Signs are counted likewise. A percentage is null where the mean size is within the margin. Agreement between methods doesn't show that they're right.", "quantities": [{"quantity": "the energy of the equation, per molecule, in eV", "methods_and_checks": ["Plane-wave PAW DFT in VASP 6.6.1, at 0 K with no vibrations. rev-vdW-DF2 relaxed the structures, and r²SCAN+rVV10, optB88-vdW and BEEF-vdW are single points on those. These calculations missed our marks against measured monolayers, as their changes of work function are off by 69 to 87%, mostly too negative, and their energies are unchecked. A second, harder search of 55 random layers found a packing over 0.1 eV lower for 3 of them, by up to 0.3 eV (16%). It moved their changes of work function, which depend strongly on the packing, by about 0.14 eV (12%) on average, and by up to 1.6 eV."], "members": [{"member": "R–COOH → RCOO* + ½ H₂", "rev-vdW-DF2": -1.28, "r²SCAN+rVV10": -1.68, "optB88-vdW": -1.64, "BEEF-vdW": -1.06}, {"member": "R–PO(OH)₂ → RPO₃H* + ½ H₂", "rev-vdW-DF2": -1.86, "r²SCAN+rVV10": -2.32, "optB88-vdW": -2.24, "BEEF-vdW": -1.56}, {"member": "R–SH → RS* + ½ H₂", "rev-vdW-DF2": -1.84, "r²SCAN+rVV10": -2.25, "optB88-vdW": -2.04, "BEEF-vdW": -1.51}], "agreement": {"margin": 0.1, "all methods": {"on_each_member's_sign": {"agree": 3, "disagree": 0}, "on_each_pair's_order": {"agree": 2, "disagree": 0, "too_close_to_tell": 1}}, "r²SCAN+rVV10 against rev-vdW-DF2": {"on_each_member's_sign": {"agree": 3, "disagree": 0}, "on_each_pair's_order": {"agree": 2, "disagree": 0, "too_close_to_tell": 1}, "mean_difference": -0.423, "mean_absolute_difference_as_percent_of_the_mean_size": 25.5, "mean_absolute_difference_in_changes_between_members_as_percent_of_their_mean_size": 10.3}, "optB88-vdW against rev-vdW-DF2": {"on_each_member's_sign": {"agree": 3, "disagree": 0}, "on_each_pair's_order": {"agree": 2, "disagree": 0, "too_close_to_tell": 1}, "mean_difference": -0.313, "mean_absolute_difference_as_percent_of_the_mean_size": 18.9, "mean_absolute_difference_in_changes_between_members_as_percent_of_their_mean_size": 31.0}, "BEEF-vdW against rev-vdW-DF2": {"on_each_member's_sign": {"agree": 3, "disagree": 0}, "on_each_pair's_order": {"agree": 2, "disagree": 0, "too_close_to_tell": 1}, "mean_difference": 0.283, "mean_absolute_difference_as_percent_of_the_mean_size": 17.1, "mean_absolute_difference_in_changes_between_members_as_percent_of_their_mean_size": 19.0}}}, {"quantity": "the change of work function, in eV", "methods_and_checks": ["Plane-wave PAW DFT in VASP 6.6.1, at 0 K with no vibrations. rev-vdW-DF2 relaxed the structures, and r²SCAN+rVV10, optB88-vdW and BEEF-vdW are single points on those. These calculations missed our marks against measured monolayers, as their changes of work function are off by 69 to 87%, mostly too negative, and their energies are unchecked. A second, harder search of 55 random layers found a packing over 0.1 eV lower for 3 of them, by up to 0.3 eV (16%). It moved their changes of work function, which depend strongly on the packing, by about 0.14 eV (12%) on average, and by up to 1.6 eV."], "members": [{"member": "R–COOH → RCOO* + ½ H₂", "rev-vdW-DF2": 0.66, "r²SCAN+rVV10": 0.64, "optB88-vdW": 0.65, "BEEF-vdW": 0.82}, {"member": "R–PO(OH)₂ → RPO₃H* + ½ H₂", "rev-vdW-DF2": -0.38, "r²SCAN+rVV10": -0.42, "optB88-vdW": -0.38, "BEEF-vdW": -0.22}, {"member": "R–SH → RS* + ½ H₂", "rev-vdW-DF2": 0.11, "r²SCAN+rVV10": 0.07, "optB88-vdW": 0.11, "BEEF-vdW": 0.27}], "agreement": {"margin": 0.3, "all methods": {"on_each_member's_sign": {"agree": 1, "disagree": 0, "too_close_to_tell": 2}, "on_each_pair's_order": {"agree": 3, "disagree": 0}}, "r²SCAN+rVV10 against rev-vdW-DF2": {"on_each_member's_sign": {"agree": 2, "disagree": 0, "too_close_to_tell": 1}, "on_each_pair's_order": {"agree": 3, "disagree": 0}, "mean_difference": -0.0333, "mean_absolute_difference_as_percent_of_the_mean_size": 8.7, "mean_absolute_difference_in_changes_between_members_as_percent_of_their_mean_size": 1.9}, "optB88-vdW against rev-vdW-DF2": {"on_each_member's_sign": {"agree": 2, "disagree": 0, "too_close_to_tell": 1}, "on_each_pair's_order": {"agree": 3, "disagree": 0}, "mean_difference": -0.00333, "mean_absolute_difference_as_percent_of_the_mean_size": 0.9, "mean_absolute_difference_in_changes_between_members_as_percent_of_their_mean_size": 1.0}, "BEEF-vdW against rev-vdW-DF2": {"on_each_member's_sign": {"agree": 1, "disagree": 0, "too_close_to_tell": 2}, "on_each_pair's_order": {"agree": 3, "disagree": 0}, "mean_difference": 0.16, "mean_absolute_difference_as_percent_of_the_mean_size": 41.7, "mean_absolute_difference_in_changes_between_members_as_percent_of_their_mean_size": 0.0}}}]}